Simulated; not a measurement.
{"formula": "SrTiPd6", "space_group": "P4/mmm", "property": "plasma frequency and Fermi velocity", "method": {"name": "r²SCAN", "program": "The DFT code and BoltzTraP2 26.3.1", "known_error": "In our tests on 28 metals, its plasma frequencies missed the measured ones by 13% in the median and were mostly too high, most of all in the magnets Fe and FeSn, at 1.7 and 2.6 times the measured."}, "notes": ["BoltzTraP2 interpolated the bands from 160 irreducible k-points. The sums over the Fermi surface are at 300 K, without spin–orbit coupling. The plasma frequency is Drude's, unscreened. All electrons are taken to have one mean free path λ, which isn't calculated. Correlations that make electrons heavier are left out."], "structure": {"cell": {"a": 4.06, "c": 8.083}, "sites": [["Sr", "1a", 0, 0, 0], ["Ti", "1b", 0, 0, 0.5], ["Pd", "1c", 0.5, 0.5, 0], ["Pd", "1d", 0.5, 0.5, 0.5], ["Pd", "4i", 0, 0.5, 0.279]], "relaxed_in": "r²SCAN", "starting_structure": "a guess, made by putting other elements into a structure that a learned potential had relaxed, and scaling its cell"}, "values": {"plasma_frequency_eV": 3.12, "rms_fermi_velocity_1e5_m_per_s": 3.83, "resistivity_times_mean_free_path_1e-16_ohm_m2": 22.6, "lowest_plasma_frequency_eV": 2.94, "highest_plasma_frequency_eV": 3.46, "resistivity_times_mean_free_path_along_best_axis_1e-16_ohm_m2": 22.0, "resistivity_times_mean_free_path_along_worst_axis_1e-16_ohm_m2": 22.9}, "ground_state": {"method": "r²SCAN", "program": "dft", "energy_above_hull_meV_per_atom": 78, "magnetic_order": "none"}, "notes_on_the_results": {"notes": ["The plasma frequency is 2.94 eV in the ab plane and 3.46 along c, with a root mean square of 3.12. On their own k-mesh, these sums have 0.42 states per eV and atom at the Fermi level.", "The resistivity times λ is 22.9 × 10⁻¹⁶ Ω m² in the ab plane and 22.0 along c, with a harmonic mean of 22.6."]}, "run_times": {"this_property": ["r²SCAN single point with band energies, 2 runs (8 atoms, 384 k-points): 14 s (bands at 65 k-points) and 17 s (bands at 160 k-points) on 4 vCPUs (AMD EPYC).", "r²SCAN single point with band energies (8 atoms, 384 k-points, bands at 320 k-points): 15 s on 16 vCPUs (AMD EPYC).", "BoltzTraP2, band interpolation and Boltzmann transport, 2 runs (8 atoms, 6 bands): 6 s (65 irreducible k-points) and 6 s (160 irreducible k-points) on 4 vCPUs (AMD EPYC).", "Together these used 6.9 vCPU-minutes."]}}